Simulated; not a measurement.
{"series": "Wet etching by water, helped by H₃PO₄, with 3 further water molecules: Si–H, with H or SiH₃ on the centre", "what_changes": "the number of SiH₃ groups on the centre", "about": "These values are gathered from the members' own records, and the series may have further members that aren't given here. A pair of members is compared in the methods that have both. The methods disagree on it if two put it in opposite orders, each by more than any stated margin, and it's otherwise too close to tell if one is within that margin. Signs are counted likewise. A percentage is null where the mean size is within the margin. Agreement between methods doesn't show that they're right.", "quantities": [{"quantity": "the free-energy barrier at 25 °C, in kJ/mol, as the largest rise from the separate reactants, their complex or an intermediate", "methods_and_checks": ["Each cluster is a free molecule, whose name gives the bond that breaks after a dash, or as atoms 1 and 2 of its SMILES, and one step's rate isn't a film's etch rate. The functionals' values are def2-TZVPD single points by PySCF 2.15.1, in SMD water unless another continuum is named, on B3LYP-D4's structures, which a learned potential proposed, and with B3LYP-D4's vibrations. Any CCSD(T) is Psi4 1.11's DLPNO, with MP2's correction to the basis limit and ωB97M-V's solvation. The separate reactants are the cluster alone, and the etchant with its waters, each at 1 mol/L but for water, which is pure. Every method's barrier is along the path whose top is the lowest found by ωB97M-V, though it may start from a minimum beside that path, and every method's highest free energy is on that same path, which needn't be the lowest by the other methods. These calculations missed their check against measurements. ωB97M-V's barriers are 13 kJ/mol (17%) off on average for molecules in water, and order 49 of 53 clearly different pairs rightly, but its differences are about as far off as the measured ones are large. Against films' etch rates it's 27 kJ/mol (30%) off for Si, Ge and their compounds, and 44 (54%) too low for metals' oxides. It orders only 24 of 35 clear pairs of films rightly, and wrongly makes nitride faster than silica in dilute HF, and Ge slower than Si in H₂O₂.", "Water's own path also runs in such a bath, so a barrier above water's doesn't mean that this etchant slows the step."], "members": [{"member": "SiH₃–H", "note": "Direct.", "ωB97M-V": 130.3, "PBE0-D3(BJ)": 116.7, "r²SCAN-D4": 109.3, "LC-ωPBE-D3(BJ)": 125.9, "CCSD(T)": 142.7, "ωB97M-V in C-PCM": 136.0}, {"member": "SiH₂(SiH₃)–H", "note": "Direct.", "ωB97M-V": 136.0, "PBE0-D3(BJ)": 126.3, "r²SCAN-D4": 118.7, "LC-ωPBE-D3(BJ)": 132.2, "ωB97M-V in C-PCM": 146.8}, {"member": "SiH(SiH₃)₂–H", "note": "Direct.", "ωB97M-V": 133.8, "PBE0-D3(BJ)": 122.1, "r²SCAN-D4": 115.2, "LC-ωPBE-D3(BJ)": 129.2, "CCSD(T)": 151.4, "ωB97M-V in C-PCM": 142.9}, {"member": "Si(SiH₃)₃–H", "note": "Direct.", "ωB97M-V": 148.3, "PBE0-D3(BJ)": 140.5, "r²SCAN-D4": 133.2, "LC-ωPBE-D3(BJ)": 144.3, "ωB97M-V in C-PCM": 157.5}], "agreement": {"margin": 4.0, "all methods": {"on_each_member's_sign": {"agree": 4, "disagree": 0}, "on_each_pair's_order": {"agree": 4, "disagree": 0, "too_close_to_tell": 2}}, "PBE0-D3(BJ) against ωB97M-V": {"on_each_member's_sign": {"agree": 4, "disagree": 0}, "on_each_pair's_order": {"agree": 4, "disagree": 0, "too_close_to_tell": 2}, "mean_difference": -10.7, "mean_absolute_difference_as_percent_of_the_mean_size": 7.8, "mean_absolute_difference_in_changes_between_members_as_percent_of_their_mean_size": 34.5}, "r²SCAN-D4 against ωB97M-V": {"on_each_member's_sign": {"agree": 4, "disagree": 0}, "on_each_pair's_order": {"agree": 4, "disagree": 0, "too_close_to_tell": 2}, "mean_difference": -18.0, "mean_absolute_difference_as_percent_of_the_mean_size": 13.1, "mean_absolute_difference_in_changes_between_members_as_percent_of_their_mean_size": 33.8}, "LC-ωPBE-D3(BJ) against ωB97M-V": {"on_each_member's_sign": {"agree": 4, "disagree": 0}, "on_each_pair's_order": {"agree": 4, "disagree": 0, "too_close_to_tell": 2}, "mean_difference": -4.2, "mean_absolute_difference_as_percent_of_the_mean_size": 3.1, "mean_absolute_difference_in_changes_between_members_as_percent_of_their_mean_size": 5.0}, "ωB97M-V in C-PCM against ωB97M-V": {"on_each_member's_sign": {"agree": 4, "disagree": 0}, "on_each_pair's_order": {"agree": 4, "disagree": 0, "too_close_to_tell": 2}, "mean_difference": 8.7, "mean_absolute_difference_as_percent_of_the_mean_size": 6.3, "mean_absolute_difference_in_changes_between_members_as_percent_of_their_mean_size": 27.4}, "CCSD(T) against ωB97M-V": {"on_each_member's_sign": {"agree": 2, "disagree": 0}, "on_each_pair's_order": {"agree": 0, "disagree": 0, "too_close_to_tell": 1}, "mean_difference": 15.0, "mean_absolute_difference_as_percent_of_the_mean_size": 11.4, "mean_absolute_difference_in_changes_between_members_as_percent_of_their_mean_size": null}}}, {"quantity": "the path's highest free energy above the separate reactants at 25 °C, in kJ/mol", "methods_and_checks": ["Each cluster is a free molecule, whose name gives the bond that breaks after a dash, or as atoms 1 and 2 of its SMILES, and one step's rate isn't a film's etch rate. The functionals' values are def2-TZVPD single points by PySCF 2.15.1, in SMD water unless another continuum is named, on B3LYP-D4's structures, which a learned potential proposed, and with B3LYP-D4's vibrations. Any CCSD(T) is Psi4 1.11's DLPNO, with MP2's correction to the basis limit and ωB97M-V's solvation. The separate reactants are the cluster alone, and the etchant with its waters, each at 1 mol/L but for water, which is pure. Every method's barrier is along the path whose top is the lowest found by ωB97M-V, though it may start from a minimum beside that path, and every method's highest free energy is on that same path, which needn't be the lowest by the other methods. These calculations missed their check against measurements. ωB97M-V's barriers are 13 kJ/mol (17%) off on average for molecules in water, and order 49 of 53 clearly different pairs rightly, but its differences are about as far off as the measured ones are large. Against films' etch rates it's 27 kJ/mol (30%) off for Si, Ge and their compounds, and 44 (54%) too low for metals' oxides. It orders only 24 of 35 clear pairs of films rightly, and wrongly makes nitride faster than silica in dilute HF, and Ge slower than Si in H₂O₂.", "Water's own path also runs in such a bath, so a barrier above water's doesn't mean that this etchant slows the step."], "members": [{"member": "SiH₃–H", "ωB97M-V": 130.3, "PBE0-D3(BJ)": 116.7, "r²SCAN-D4": 109.3, "LC-ωPBE-D3(BJ)": 125.9, "CCSD(T)": 142.7, "ωB97M-V in C-PCM": 136.0}, {"member": "SiH₂(SiH₃)–H", "ωB97M-V": 136.0, "PBE0-D3(BJ)": 126.3, "r²SCAN-D4": 118.7, "LC-ωPBE-D3(BJ)": 132.2, "ωB97M-V in C-PCM": 146.8}, {"member": "SiH(SiH₃)₂–H", "ωB97M-V": 133.8, "PBE0-D3(BJ)": 122.1, "r²SCAN-D4": 115.2, "LC-ωPBE-D3(BJ)": 129.2, "CCSD(T)": 151.4, "ωB97M-V in C-PCM": 142.9}, {"member": "Si(SiH₃)₃–H", "ωB97M-V": 148.3, "PBE0-D3(BJ)": 140.5, "r²SCAN-D4": 133.2, "LC-ωPBE-D3(BJ)": 144.3, "ωB97M-V in C-PCM": 157.5}], "agreement": {"margin": 4.0, "all methods": {"on_each_member's_sign": {"agree": 4, "disagree": 0}, "on_each_pair's_order": {"agree": 4, "disagree": 0, "too_close_to_tell": 2}}, "PBE0-D3(BJ) against ωB97M-V": {"on_each_member's_sign": {"agree": 4, "disagree": 0}, "on_each_pair's_order": {"agree": 4, "disagree": 0, "too_close_to_tell": 2}, "mean_difference": -10.7, "mean_absolute_difference_as_percent_of_the_mean_size": 7.8, "mean_absolute_difference_in_changes_between_members_as_percent_of_their_mean_size": 34.5}, "r²SCAN-D4 against ωB97M-V": {"on_each_member's_sign": {"agree": 4, "disagree": 0}, "on_each_pair's_order": {"agree": 4, "disagree": 0, "too_close_to_tell": 2}, "mean_difference": -18.0, "mean_absolute_difference_as_percent_of_the_mean_size": 13.1, "mean_absolute_difference_in_changes_between_members_as_percent_of_their_mean_size": 33.8}, "LC-ωPBE-D3(BJ) against ωB97M-V": {"on_each_member's_sign": {"agree": 4, "disagree": 0}, "on_each_pair's_order": {"agree": 4, "disagree": 0, "too_close_to_tell": 2}, "mean_difference": -4.2, "mean_absolute_difference_as_percent_of_the_mean_size": 3.1, "mean_absolute_difference_in_changes_between_members_as_percent_of_their_mean_size": 5.0}, "ωB97M-V in C-PCM against ωB97M-V": {"on_each_member's_sign": {"agree": 4, "disagree": 0}, "on_each_pair's_order": {"agree": 4, "disagree": 0, "too_close_to_tell": 2}, "mean_difference": 8.7, "mean_absolute_difference_as_percent_of_the_mean_size": 6.3, "mean_absolute_difference_in_changes_between_members_as_percent_of_their_mean_size": 27.4}, "CCSD(T) against ωB97M-V": {"on_each_member's_sign": {"agree": 2, "disagree": 0}, "on_each_pair's_order": {"agree": 0, "disagree": 0, "too_close_to_tell": 1}, "mean_difference": 15.0, "mean_absolute_difference_as_percent_of_the_mean_size": 11.4, "mean_absolute_difference_in_changes_between_members_as_percent_of_their_mean_size": null}}}]}